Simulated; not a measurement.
{"title": "H dissolved in HfB₂, between its sites and at its vacancies", "series": ["H in conducting borides, oxides and phosphides, at vacancies", "H in conducting borides, oxides and phosphides, between the sites", "Light impurities in HfB₂, at B vacancies", "Light impurities in HfB₂, at Hf vacancies", "Light impurities in HfB₂, between the sites"], "method": "Plane-wave PAW DFT in VASP 6.6.1, in a neutral periodic cell of the ideal crystal, of fixed size, with no spin–orbit coupling. The supercells have no spin, though PBEsol tested the guest's main structures for a moment. The learned potentials PET-OMat-S 1.0 and PET-MAD-S 1.6 proposed structures and shaped the optimiser's steps, and give none of the values. r²SCAN relaxed them with quicker settings: a coarse 2×2×2 k-mesh, a smearing of 0.2 eV, a cutoff of 400 eV, and softer PAW datasets, some with fewer semicore shells. Those also gave the guest's force constants, by central differences with the host held still. Its final energies are single points at 500 eV, with the recommended or harder datasets, on a 5×5×4 mesh in the coarse mesh's density (Harris's energy), extrapolated from a smearing of 0.1 eV to none. For those each structure was given any symmetry that it had within 0.1 Å, and stretched to those datasets' lattice, which was relaxed at 800 eV. r²SCAN+rVV10, PBEsol and RPBE gave single points at those structures on the coarse mesh, stretched to each one's own lattice (for r²SCAN+rVV10 only to first order, by the pressure), and take r²SCAN's correction for the mesh and its force constants. Each relaxed its own gases and elements.", "search": "Each potential relaxed the guest from starts all over the crystal and within 2.8 Å of each vacancy, and shook the lowest forms. Forms with a neighbour of another element in the vacancy, and the guest at that neighbour's site, were also sought. r²SCAN screened the unlike low ones by single points, and relaxed the likeliest. A lower form can be missed, and the guest meets no other defect or guest. Twenty random cases were searched again, harder and from another seed but with the same potentials. They gave no lower interstitial, and one trap that was 0.04 eV lower. ", "definitions": "A solution energy is that of putting one guest atom in the crystal, in the lowest form found, and is positive where that costs energy. It's static unless it has the zero-point energies, of the guest and the gas alone. At a vacancy the guest may take the empty site or lie beside it, and the removed atom joins its own pure element (α-rhombohedral B; hexagonal close-packed Hf), so those energies are lower in a crystal that is poor in that element, and the sites are not for one equilibrium. A binding energy is that gained when an interstitial guest meets a vacancy that is already there. A solubility is the guests per host atom in equilibrium with 1 bar of each named gas, for an ideal gas and guests that don't meet. Above about −2 it only says how far the guest's activity must fall for the solution to be dilute, and any compound that the guest forms with the host would cap it. Values at a temperature count the guest's own harmonic vibrations and its equivalent places, but not the host's vibrations, expansion, melting or changes of phase, which can be worth a decade or two. A relaxation volume is the defect's swelling of the crystal at a fixed shape: the rise in the cell's pressure times its volume, over the bulk modulus for an even scaling of the perfect crystal. A free crystal's can differ much where the crystal is anisotropic or its atoms shift under pressure, and a small one even in sign. The strain energy is roughly what the even swelling would release, and hasn't been taken off.", "known_errors": "We found no sound measurement for this sort of guest and host, so these values are unchecked. In tests, a still finer mesh moved solution and binding energies by up to 0.07 eV (6%) in eight cases, harder datasets at 600 eV by up to 0.04 eV (1%) in six, and a self-consistent density moved five solution energies by up to 0.03 eV (1%). Seventeen metals' vacancies were within 3% of a second program's. The fine mesh's own correction can be 0.6 eV (20 to 60%), so the other methods, which borrow it, aren't wholly independent. The cell's size wasn't tested. Relaxation volumes come from the coarse mesh, and were up to 12% off for five interstitials, and probably about 20% for copper's vacancy, though one doubtful test gave 50%.", "host": {"name": "HfB₂", "structure": "AlB₂ type", "space_group": "P6/mmm (191)", "r²SCAN lattice constants, Å": [3.136, 3.136, 3.481], "r²SCAN bulk modulus, under a uniform stretch with no relaxation, GPa": 262, "supercell": "192 sites, about 13 Å or more from their images", "formation energy, eV per atom": {"r²SCAN": -1.09, "r²SCAN+rVV10": -1.11, "PBEsol": -1.08, "RPBE": -0.98}, "r²SCAN mean Bader charges, e": {"Hf": 1.64, "B": -0.82}}, "forms": {"as an interstitial": {"solution energy, eV": {"from H₂ gas": {"static": {"r²SCAN": 1.73, "r²SCAN+rVV10": 1.69, "PBEsol": 1.48, "RPBE": 1.81}, "with zero-point energies": {"r²SCAN": 1.86, "r²SCAN+rVV10": 1.82, "PBEsol": 1.62, "RPBE": 1.94}}}, "agreement": "r²SCAN, r²SCAN+rVV10, PBEsol and RPBE put the static solution energy from H₂ gas from 1.48 to 1.81 eV, a spread of 19% of r²SCAN's value.", "log₁₀ of the solubility in this form": {"under H₂": {"100 °C": {"r²SCAN": -27.8, "r²SCAN+rVV10": -27.2, "PBEsol": -24.5, "RPBE": -28.9}, "400 °C": {"r²SCAN": -17.0, "r²SCAN+rVV10": -16.7, "PBEsol": -15.2, "RPBE": -17.6}, "800 °C": {"r²SCAN": -12.0, "r²SCAN+rVV10": -11.8, "PBEsol": -10.9, "RPBE": -12.4}}}, "r²SCAN's lowest form": {"form": "The guest lies 1.36 Å from the nearest site, which is one of B.", "guest's nearest atoms' distances, Å": {"B": [1.4]}, "guest's Bader charge, e": -0.56, "guest's Bader volume, Å³": 3.4, "quanta of the guest's vibrations, meV": [133, 198, 198], "relaxation volume, Å³": 2.3, "strain energy of the fixed cell, eV": 0.0, "atoms around the guest (x y z from it, Å)": "B 0.00 0.00 1.40; Hf -1.60 -0.92 -0.39; Hf 0.00 1.85 -0.39; Hf 1.60 -0.92 -0.39; B 0.00 0.00 -2.17; B -1.59 0.92 1.38; B 0.00 -1.83 1.38; B 1.59 0.92 1.38; B -1.56 0.90 -2.12; B 0.00 -1.81 -2.12; B 1.56 0.90 -2.12; B -1.57 2.72 1.36; B -3.14 0.00 1.36; B 1.57 -2.72 1.36; B 3.14 0.00 1.36; B -1.57 -2.72 1.36; B 1.57 2.72 1.36"}}, "at the B vacancy": {"lone vacancy's formation energy, eV": {"r²SCAN": 2.89, "r²SCAN+rVV10": 2.96, "PBEsol": 3.05, "RPBE": 2.72}, "solution energy, with the making of the vacancy, eV": {"from H₂ gas": {"static": {"r²SCAN": 2.68, "r²SCAN+rVV10": 2.7, "PBEsol": 2.61, "RPBE": 2.64}, "with zero-point energies": {"r²SCAN": 2.73, "r²SCAN+rVV10": 2.75, "PBEsol": 2.66, "RPBE": 2.69}}}, "binding energy, eV": {"static": {"r²SCAN": 1.93, "r²SCAN+rVV10": 1.94, "PBEsol": 1.92, "RPBE": 1.88}, "with zero-point energies": {"r²SCAN": 2.01, "r²SCAN+rVV10": 2.02, "PBEsol": 2.0, "RPBE": 1.96}}, "agreement": "r²SCAN, r²SCAN+rVV10, PBEsol and RPBE put the static binding energy from 1.88 to 1.94 eV, a spread of 3% of r²SCAN's value.", "log₁₀ of the vacancies per host atom that would trap half of the guests": {"100 °C": {"r²SCAN": -27.7, "r²SCAN+rVV10": -27.9, "PBEsol": -27.5, "RPBE": -27.0}, "400 °C": {"r²SCAN": -15.8, "r²SCAN+rVV10": -15.8, "PBEsol": -15.7, "RPBE": -15.4}, "800 °C": {"r²SCAN": -10.3, "r²SCAN+rVV10": -10.3, "PBEsol": -10.2, "RPBE": -10.0}}, "in r²SCAN": {"form": "The guest is on a site of B, 0.66 Å from its centre.", "guest's nearest atoms' distances, Å": {"B": [1.26]}, "guest's Bader charge, e": -0.59, "guest's Bader volume, Å³": 4.5, "quanta of the guest's vibrations, meV": [40, 89, 240], "relaxation volume, Å³": 1.1, "strain energy of the fixed cell, eV": 0.0, "atoms around the guest (x y z from it, Å)": "B 0.00 1.26 0.00; B -1.63 -1.60 0.00; B 1.63 -1.60 0.00; Hf 1.57 0.24 1.72; Hf -1.57 0.24 1.72; Hf 1.57 0.24 -1.72; Hf -1.57 0.24 -1.72; B 1.57 2.07 0.00; B -1.57 2.07 0.00; Hf 0.00 -2.46 1.71; Hf 0.00 -2.46 -1.71; B -3.14 -0.68 0.00; B 3.14 -0.68 0.00; B -3.13 1.15 0.00; B 3.13 1.15 0.00; Hf 0.00 2.97 1.75; Hf 0.00 2.97 -1.75; B 0.00 -0.66 -3.44; B 0.00 -0.66 3.44"}}, "at the Hf vacancy": {"lone vacancy's formation energy, eV": {"r²SCAN": 4.68, "r²SCAN+rVV10": 4.87, "PBEsol": 5.1, "RPBE": 4.36}, "solution energy, with the making of the vacancy, eV": {"from H₂ gas": {"static": {"r²SCAN": 5.16, "r²SCAN+rVV10": 5.31, "PBEsol": 5.31, "RPBE": 4.94}, "with zero-point energies": {"r²SCAN": 5.26, "r²SCAN+rVV10": 5.4, "PBEsol": 5.41, "RPBE": 5.04}}}, "binding energy, eV": {"static": {"r²SCAN": 1.24, "r²SCAN+rVV10": 1.25, "PBEsol": 1.28, "RPBE": 1.23}, "with zero-point energies": {"r²SCAN": 1.28, "r²SCAN+rVV10": 1.29, "PBEsol": 1.31, "RPBE": 1.26}}, "agreement": "r²SCAN, r²SCAN+rVV10, PBEsol and RPBE put the static binding energy from 1.23 to 1.28 eV, a spread of 4% of r²SCAN's value.", "log₁₀ of the vacancies per host atom that would trap half of the guests": {"100 °C": {"r²SCAN": -18.2, "r²SCAN+rVV10": -18.4, "PBEsol": -18.7, "RPBE": -18.0}, "400 °C": {"r²SCAN": -10.5, "r²SCAN+rVV10": -10.6, "PBEsol": -10.8, "RPBE": -10.4}, "800 °C": {"r²SCAN": -7.0, "r²SCAN+rVV10": -7.1, "PBEsol": -7.2, "RPBE": -6.9}}, "in r²SCAN": {"form": "The guest lies 1.39 Å from the nearest site, which is one of B. Site with no atom of its own within 0.7 Å: Hf (1.5 Å from the guest).", "guest's nearest atoms' distances, Å": {"B": [1.34]}, "guest's Bader charge, e": -0.42, "guest's Bader volume, Å³": 4.5, "quanta of the guest's vibrations, meV": [129, 144, 183], "relaxation volume, Å³": -2.6, "strain energy of the fixed cell, eV": 0.0, "atoms around the guest (x y z from it, Å)": "B -0.27 -0.15 1.30; Hf -0.29 -1.97 -0.39; Hf -1.85 0.74 -0.39; B -0.28 -0.16 -2.13; B -0.29 1.66 1.37; B 1.30 -1.08 1.37; B -1.87 -1.08 1.36; B -0.29 1.62 -2.11; B 1.26 -1.06 -2.11; B -1.86 -1.07 -2.14; B 1.26 2.52 1.33; B 2.81 -0.17 1.33; Hf 1.27 0.73 3.09; B -1.87 2.54 1.35; B 1.27 -2.88 1.35; Hf -0.29 3.41 -0.39; Hf 2.81 -1.96 -0.39"}}}, "run_times": ["a perfect crystal, relaxed in r²SCAN in VASP, 4 runs (2 to 12 atoms): 81 to 417 s each on 32 vCPUs (AMD EPYC, Intel Xeon).", "a perfect crystal, relaxed in PBEsol in VASP, 3 runs (2 to 12 atoms): 150 to 209 s each on 32 vCPUs (AMD EPYC, Intel Xeon).", "a perfect crystal, relaxed in RPBE in VASP, 3 runs (2 to 12 atoms): 75 to 324 s each on 32 vCPUs (AMD EPYC, Intel Xeon).", "a perfect crystal, relaxed in r²SCAN+rVV10 in VASP, 3 runs (2 to 12 atoms): 158 to 400 s each on 32 vCPUs (AMD EPYC, Intel Xeon).", "a reference gas, relaxed in r²SCAN in VASP, with its vibrations (2 atoms): 197 s on 16 vCPUs (AMD EPYC).", "a reference gas, relaxed in PBEsol in VASP, with its vibrations (2 atoms): 195 s on 16 vCPUs (AMD EPYC).", "a reference gas, relaxed in RPBE in VASP, with its vibrations (2 atoms): 90 s on 16 vCPUs (AMD EPYC).", "a reference gas, relaxed in r²SCAN+rVV10 in VASP, with its vibrations (2 atoms): 550 s on 16 vCPUs (AMD EPYC).", "single points in r²SCAN and r²SCAN+rVV10 in VASP, with Bader charges by critic2, and r²SCAN's levels on the fine mesh, 9 runs (191 to 193 atoms): 2,492 to 10,619 s each on 32 vCPUs (AMD EPYC, Intel Xeon).", "a PBEsol single point in VASP, on the coarse mesh, 9 runs (191 to 193 atoms): 970 to 2,345 s each on 16 vCPUs (AMD EPYC, Intel Xeon).", "a RPBE single point in VASP, on the coarse mesh, 9 runs (191 to 193 atoms): 1,410 to 2,333 s each on 16 vCPUs (AMD EPYC, Intel Xeon).", "a search for forms and paths with the learned potential PET-OMat-S 1.0, which only proposes structures (193 atoms): 3,663 s on 8 vCPUs (AMD EPYC).", "a search for forms and paths with the learned potential PET-MAD-S 1.6, which only proposes structures (193 atoms): 2,734 s on 8 vCPUs (Intel Xeon).", "the choice of the next runs, with any further paths from the learned potential PET-OMat-S 1.0, 5 runs: 2 to 4 s each on 4 vCPUs (AMD EPYC).", "a r²SCAN single point in VASP, to screen a proposed structure, 22 runs (192 to 193 atoms): 861 to 4,576 s each on 16 vCPUs (AMD EPYC, Intel Xeon).", "a r²SCAN relaxation in VASP, with the guest's force constants, 7 runs (192 to 193 atoms): 2,240 to 7,283 s each on 32 vCPUs (AMD EPYC, Intel Xeon).", "a r²SCAN search for a saddle in VASP, with the guest's force constants and a descent to its ends, 3 runs (193 atoms): 3,133 to 6,033 s each on 32 vCPUs (AMD EPYC, Intel Xeon).", "PBEsol single points in VASP, with and without spin, 4 runs (192 to 193 atoms): 1,768 to 4,499 s each on 16 vCPUs (AMD EPYC).", "a search for single sites' forms with the learned potential PET-MAD-S 1.6, which only proposes structures, 2 runs (191 atoms): 711 to 998 s each on 4 vCPUs (AMD EPYC, Intel Xeon).", "a search for single sites' forms with the learned potential PET-OMat-S 1.0, which only proposes structures, 2 runs (191 atoms): 763 to 863 s each on 4 vCPUs (AMD EPYC).", "a r²SCAN relaxation in VASP, 2 runs (191 atoms): 2,466 to 2,544 s each on 32 vCPUs (AMD EPYC).", "a search for the guest's forms at a vacancy with the learned potential PET-OMat-S 1.0, which only proposes structures, 4 runs (192 atoms): 278 to 814 s each on 8 vCPUs (AMD EPYC, Intel Xeon).", "a search for the guest's forms at a vacancy with the learned potential PET-MAD-S 1.6, which only proposes structures, 2 runs (192 atoms): 658 to 1,168 s each on 8 vCPUs (AMD EPYC)."]}